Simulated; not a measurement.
{"formula": "SrPt6B2", "space_group": "P6/mmm", "property": "orbital make-up of the electronic states", "method": {"name": "r²SCAN, with Löwdin's projections of the states", "program": "our DFT code", "known_error": "In our tests on 61 crystals, our DFT code and VASP agreed within 0.05 eV on a centre and 1 point on a share nine times in ten, but another choice of orbitals often changes a share by 10 to 60% of itself, and typically moves a centre by 0.1 eV, or by 0.3 for an early metal's d and 0.7 for a metal's p."}, "notes": ["Our DFT code projects the states on free atoms' orbitals, made orthogonal by Löwdin's method, and our own script averages over energy, so counts and shares are approximate.", "A shell's centre is the mean energy of the middle 80% of its filled states, over all its element's atoms, and its marks are the means around their 10% and 90% points. Its count includes its share of the bonds, so a formally empty shell has one too.", "Energies are from the Fermi level, and states are counted down to −12 eV, or −17 for B 2p. A shell may have gaps between its marks, so its centre is a mean and needn't be a level. Weight in a distant band can pull a mark far out, and the centre too.", "Densities of states are of both spins, and are converged to about 5%, except beside narrow peaks and in dips. Those at the Fermi level are averaged over about 0.1 eV, so beside a steep edge they take in its tail.", "The rest of the states lies in shells that aren't named, such as most elements' outer s, or in no orbital, as between the atoms. Most metals' empty p shells aren't projected on, so their neighbours' counts and shares take in part of that weight.", "The empty d shell of Sr is projected on for the shares, and not for the counts.", "The d shell of Sr is wide enough to take in part of the neighbours' states, so its weight at the Fermi level can be too high.", "These states are calculated without spin–orbit coupling, which would split Pt 5d."], "values": {"filled_shells": {"Pt 5d": {"electrons_per_atom": 9.0, "centre_eV": -3.39, "lower_mark_eV": -6.1, "upper_mark_eV": -1.4}, "B 2p": {"electrons_per_atom": 2.5, "centre_eV": -5.26, "lower_mark_eV": -7.4, "upper_mark_eV": -1.3}}, "states_at_the_fermi_level_per_eV_per_atom": 0.28, "mean_states_per_eV_per_atom_in_ranges_from_the_fermi_level": {"−1.5 to 0 eV": 0.53, "−0.3 to 0 eV": 0.29, "0 to 0.3 eV": 0.26, "0 to 1.5 eV": 0.25}, "shares_at_the_fermi_level_percent": {"Pt 5d": 69, "B 2p": 11, "Sr 4d": 3, "the rest": 17}, "states_at_the_fermi_level_per_eV_per_atom_of_its_element": {"Sr 4d": 0.068, "Pt 5d": 0.29, "B 2p": 0.13}}, "structure": {"cell": {"a": 5.64, "c": 5.482}, "sites": [["Sr", "1a", 0, 0, 0], ["Pt", "6i", 0.5, 0, 0.2465], ["B", "2d", "1/3", "2/3", 0.5]], "relaxed_in": "r²SCAN", "starting_structure": "a guess, made by putting other elements into another crystal's structure, and relaxing or resizing it with learned potentials"}, "ground_state": {"method": "r²SCAN", "program": "our DFT code", "energy_above_hull_meV_per_atom": 0, "magnetic_order": "none"}, "notes_on_the_results": {"notes": ["Within 1.5 eV of the Fermi level the density of states, per eV and atom and averaged over about 0.1 eV, is highest (1.02) at the lower end of that range. Within 1.5 eV of the Fermi level it is lowest (0.16) at +0.95 eV."]}, "run_times": {"this_property": ["Our DFT code, r²SCAN single point with density of states, 2 runs (9 atoms, 7×7×7 k-mesh, 2,352-point k-mesh for the density of states): 10 to 12 s each on 16 vCPUs (AMD EPYC).", "Of these, the runs added for the analysis of the shells (methods run: r²SCAN) used 2.7 vCPU-minutes.", "Of these, the runs added for the analysis of the Fermi level (methods run: r²SCAN) used 3.2 vCPU-minutes.", "A calculation may also rest on runs that weren't added for it."]}}